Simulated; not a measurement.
{"series": "Paramagnetic Cd on a cation's site, where that cation's formal charge and the defect's charge add to +3, with S = 1/2", "what_changes": "the host or the site, and with them perhaps the atom that holds the spin", "about": "These values are gathered from the members' own records, and the series may have further members that aren't given here. A pair of members is compared in the methods that have both. The methods disagree on it if two put it in opposite orders, each by more than any stated margin, and it's otherwise too close to tell if one is within that margin. Signs are counted likewise. A percentage is null where the mean size is within the margin. Agreement between methods doesn't show that they're right.", "quantities": [{"quantity": "the isotropic hyperfine coupling of ¹¹¹Cd, in MHz", "methods_and_checks": ["These are calculated by DFT in VASP, in HSE06, a dielectric-dependent PBE0, r²SCAN and PBEsol, all at HSE06's static structure, with no spin–orbit coupling. Even in the hybrids, a small isotropic part can be off by tens of per cent or more for that reason, as each record's tests on radicals show. Each cell has one k-point. For the same spin density a coupling goes as 1/S. Against measured couplings, HSE06's median error in size was 7% for nuclei other than transition-metal guests' own, which passed our check, and 39% for those, which missed it: d³ and d⁵ ions were too small, and the d⁷ and d⁸ ions of Co, Ni and Cu too large."], "members": [{"member": "Cd_Al(0) in wurtzite AlN", "note": "The a of Cd is rough here, as it leaves out the core's polarisation. VASP's term for that is 14% of it in PBEsol.", "HSE06": 431.0, "DD-PBE0": 425.0, "r²SCAN": 326.0}, {"member": "Cd_Al(0) in α-Al₂O₃", "note": "The a of Cd is rough here, as it leaves out the core's polarisation. VASP's term for that is 15% of it in HSE06, 14% of it in DD-PBE0, 20% of it in r²SCAN and 30% of it in PBEsol."}, {"member": "Cd_Ga(0) in wurtzite GaN", "note": "In PBEsol this coupling differs between the one k-point and a mesh by 15% of the larger.", "HSE06": 421.0, "DD-PBE0": 362.0, "r²SCAN": 253.0, "PBEsol": 126.0}, {"member": "Cd_Ga(0) in β-Ga₂O₃", "note": "on site 2 of Ga's 2 kinds (6 O at a mean 2.00 Å in the crystal). The a of Cd is rough here, as it leaves out the core's polarisation. VASP's term for that is 12% of it in HSE06, 12% of it in DD-PBE0, 16% of it in r²SCAN and 24% of it in PBEsol.", "HSE06": 435.0}, {"member": "Cd_Ge(-1) in rutile GeO₂", "note": "The a of Cd is rough here, as it leaves out the core's polarisation. VASP's term for that is 20% of it in HSE06, 20% of it in DD-PBE0, 26% of it in r²SCAN and 41% of it in PBEsol.", "HSE06": 450.0}, {"member": "Cd_Hf(-1) in monoclinic HfO₂", "note": "never the lowest charge. The a of Cd is rough here, as it leaves out the core's polarisation. VASP's term for that is 11% of it in r²SCAN and 17% of it in PBEsol.", "HSE06": 141.0, "DD-PBE0": 140.0}, {"member": "Cd_In(0) in bixbyite In₂O₃", "note": "on site 2 of In's 2 kinds (6 O at a mean 2.19 Å in the crystal). The a of Cd is rough here, as it leaves out the core's polarisation. VASP's term for that is 11% of it in r²SCAN and 17% of it in PBEsol.", "HSE06": 641.0, "DD-PBE0": 619.0}, {"member": "Cd_Mg(+1) in rock-salt MgO", "note": "The a of Cd is rough here, as it leaves out the core's polarisation. VASP's term for that is 13% of it in HSE06, 11% of it in DD-PBE0, 17% of it in r²SCAN and 28% of it in PBEsol.", "HSE06": 524.0}, {"member": "Cd_Si(-1) in α-quartz SiO₂", "HSE06": 22.7, "DD-PBE0": 12.4, "r²SCAN": 49.0, "PBEsol": 76.9}, {"member": "Cd_Si(-1) in β-Si₃N₄", "note": "The a of Cd is rough here, as it leaves out the core's polarisation. VASP's term for that is 12% of it in r²SCAN and 12% of it in PBEsol.", "HSE06": 65.9, "DD-PBE0": 65.1}, {"member": "Cd_Sn(-1) in rutile SnO₂", "note": "The a of Cd is rough here, as it leaves out the core's polarisation. VASP's term for that is 16% of it in HSE06, 17% of it in DD-PBE0, 21% of it in r²SCAN and 32% of it in PBEsol.", "HSE06": 437.0}, {"member": "Cd_Ti(-1) in tetragonal SrTiO₃", "note": "its own record has a further note; never the lowest charge. The a of Cd is rough here, as it leaves out the core's polarisation. VASP's term for that is 16% of it in HSE06, 19% of it in DD-PBE0, 20% of it in r²SCAN and 39% of it in PBEsol.", "HSE06": 62.5}, {"member": "Cd_Zr(-1) in monoclinic ZrO₂", "note": "a small coupling of Zr is rough; never the lowest charge. The a of Cd is rough here, as it leaves out the core's polarisation. VASP's term for that is 16% of it in PBEsol.", "HSE06": 132.0, "DD-PBE0": 131.0, "r²SCAN": 131.0}]}, {"quantity": "the net spin in the space that is nearer to the guest than to any other atom, in electrons", "methods_and_checks": ["These are calculated by DFT in VASP, in HSE06, a dielectric-dependent PBE0, r²SCAN and PBEsol, all at HSE06's static structure, with no spin–orbit coupling. Even in the hybrids, a small isotropic part can be off by tens of per cent or more for that reason, as each record's tests on radicals show. Each cell has one k-point. For the same spin density a coupling goes as 1/S. Against measured couplings, HSE06's median error in size was 7% for nuclei other than transition-metal guests' own, which passed our check, and 39% for those, which missed it: d³ and d⁵ ions were too small, and the d⁷ and d⁸ ions of Co, Ni and Cu too large."], "members": [{"member": "Cd_Al(0) in wurtzite AlN", "HSE06": 0.052, "DD-PBE0": 0.053, "r²SCAN": 0.056, "PBEsol": 0.062}, {"member": "Cd_Al(0) in α-Al₂O₃", "HSE06": 0.135, "DD-PBE0": 0.137, "r²SCAN": 0.134, "PBEsol": 0.133}, {"member": "Cd_Ga(0) in wurtzite GaN", "HSE06": 0.041, "DD-PBE0": 0.04, "r²SCAN": 0.033, "PBEsol": 0.033}, {"member": "Cd_Ga(0) in β-Ga₂O₃", "note": "on site 2 of Ga's 2 kinds (6 O at a mean 2.00 Å in the crystal)", "HSE06": 0.102, "DD-PBE0": 0.101, "r²SCAN": 0.108, "PBEsol": 0.109}, {"member": "Cd_Ge(-1) in rutile GeO₂", "HSE06": 0.193, "DD-PBE0": 0.194, "r²SCAN": 0.184, "PBEsol": 0.176}, {"member": "Cd_Hf(-1) in monoclinic HfO₂", "note": "never the lowest charge", "HSE06": 0.021, "DD-PBE0": 0.022, "r²SCAN": 0.028, "PBEsol": 0.035}, {"member": "Cd_In(0) in bixbyite In₂O₃", "note": "on site 2 of In's 2 kinds (6 O at a mean 2.19 Å in the crystal)", "HSE06": 0.089, "DD-PBE0": 0.091, "r²SCAN": 0.095, "PBEsol": 0.099}, {"member": "Cd_Mg(+1) in rock-salt MgO", "HSE06": 0.124, "DD-PBE0": 0.124, "r²SCAN": 0.121, "PBEsol": 0.12}, {"member": "Cd_Si(-1) in α-quartz SiO₂", "HSE06": -0.002, "DD-PBE0": -0.002, "r²SCAN": 0.0, "PBEsol": 0.008}, {"member": "Cd_Si(-1) in β-Si₃N₄", "HSE06": 0.006, "DD-PBE0": 0.006, "r²SCAN": 0.009, "PBEsol": 0.011}, {"member": "Cd_Sn(-1) in rutile SnO₂", "HSE06": 0.144, "DD-PBE0": 0.145, "r²SCAN": 0.144, "PBEsol": 0.141}, {"member": "Cd_Ti(-1) in tetragonal SrTiO₃", "note": "its own record has a further note; never the lowest charge", "HSE06": 0.027, "DD-PBE0": 0.03, "r²SCAN": 0.037, "PBEsol": 0.044}, {"member": "Cd_Zr(-1) in monoclinic ZrO₂", "note": "a small coupling of Zr is rough; never the lowest charge", "HSE06": 0.018, "DD-PBE0": 0.019, "r²SCAN": 0.024, "PBEsol": 0.031}], "agreement": {"margin": 0.02, "all methods": {"on_each_member's_sign": {"agree": 10, "disagree": 0, "too_close_to_tell": 3}, "on_each_pair's_order": {"agree": 61, "disagree": 0, "too_close_to_tell": 17}}, "DD-PBE0 against HSE06": {"on_each_member's_sign": {"agree": 10, "disagree": 0, "too_close_to_tell": 3}, "on_each_pair's_order": {"agree": 64, "disagree": 0, "too_close_to_tell": 14}, "mean_difference": 0.000769, "mean_absolute_difference_as_percent_of_the_mean_size": 1.5, "mean_absolute_difference_in_changes_between_members_as_percent_of_their_mean_size": 1.8}, "r²SCAN against HSE06": {"on_each_member's_sign": {"agree": 10, "disagree": 0, "too_close_to_tell": 3}, "on_each_pair's_order": {"agree": 61, "disagree": 0, "too_close_to_tell": 17}, "mean_difference": 0.00177, "mean_absolute_difference_as_percent_of_the_mean_size": 6.8, "mean_absolute_difference_in_changes_between_members_as_percent_of_their_mean_size": 9.2}, "PBEsol against HSE06": {"on_each_member's_sign": {"agree": 10, "disagree": 0, "too_close_to_tell": 3}, "on_each_pair's_order": {"agree": 61, "disagree": 0, "too_close_to_tell": 17}, "mean_difference": 0.004, "mean_absolute_difference_as_percent_of_the_mean_size": 12.6, "mean_absolute_difference_in_changes_between_members_as_percent_of_their_mean_size": 15.9}}}]}